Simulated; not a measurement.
{"property": "how strain changes a point defect's energies", "host": "β-Si3N4", "formula": "Si3N4", "defect": "Mg on a site of Si", "symbol": "Mg_Si", "method": "Plane-wave PAW DFT, in a supercell of 168 sites with one k-point away from Γ, Gaussian smearing of 0.01 eV and no symmetry, at 0 K and without vibrations, dispersion or spin–orbit coupling. Each charge starts from its own lowest site, structure and spin, which a search of many sites, rebonded shapes and random moves had found in r²SCAN and HSE06, without strain and with an older build. HSE06 relaxed the atoms to 0.005 eV/Å without strain, and to 0.01 at each strain of the series. DD-r²SCAN and r²SCAN each moved the atoms again, without strain. Each method has its own lattice and elastic constants, and its cutoff's middle is 510 eV in HSE06, 570 eV in DD-r²SCAN and 570 eV in r²SCAN. DD-r²SCAN is a dielectric-dependent global hybrid on r²SCAN, whose 24.8% of exact exchange is the inverse of r²SCAN's optical permittivity. Each relaxed cell was searched for lower electronic states, with an open shell's net spin held. A strained one starts from the unstrained structure and magnetic order, so another form may come lower under strain. Dipoles come from the stress less the perfect supercell's, averaged over the defect's own symmetry. Charged formation energies have Kumagai and Oba's correction, with r²SCAN's static permittivity and its slope in the strain. Their dipoles take the band edge's own slope, in place of the program's estimated offset.", "known_error": "Against measurements, and as a share of their mean size, HSE06 missed the volumes of 12 dopants in Si, Ge, GaAs and diamond by 20% on average, the pressure shifts of 16 levels in Si, Ge, GaAs and InP by 19%, and the traceless dipoles of 6 defects in Si and diamond by 26%, with every clear sign right. Most of those levels' shifts are largely the band's own. No other host was checked, and so no oxide or nitride.", "definitions": "Strain and stress are positive in tension. The conventional cell's a lies along x and its b in the plane of x and y, and tensors are listed as xx, yy, zz, yz, xz and xy. The elastic dipole is minus the formation energy's slope in the strain, with the atoms' chemical potentials fixed. The relaxation volume is that energy's slope in the pressure, where 1 Å³ is 6.24 meV/GPa. It's the crystal's change of volume at a fixed number of sites. An atom's listed neighbours are only its nearest, and may leave out bonds that are over about a tenth longer. A charged defect's values depend on where its electrons go, and have the Fermi level tied to the valence band's top unless they name the conduction band. Where a strain splits either edge, dipoles and slopes take its mean, while the series takes the highest valence state and the lowest conduction one. Under biaxial strain the crystal is a film on the named plane with a free face, and under uniaxial stress a bar along the named direction with free sides, both by linear elasticity. Slopes are for the printed orientation under each equivalent plane or direction. The series takes at each sign the one that lowers the energy most, as if the defect could turn. Each charge is oriented and turned by itself, so the difference of two charges' printed slopes needn't be a level's. The values hold only for the printed form and its copies under the host's symmetry. Any form on an unlike site or along an unlike bond wasn't strained, though it can lie close in energy and have slopes of the other sign.", "notes": ["All the methods share a supercell and k-point that needn't have the host's symmetry. Where an unpaired electron has nearly equal orbitals to choose from, that can pick one or turn the dipole."], "host_crystal": {"space_group": "P6_3/m", "a_b_c_Å": {"HSE06": [7.598, 7.598, 2.903], "DD-r²SCAN": [7.566, 7.566, 2.892], "r²SCAN": [7.605, 7.605, 2.906]}, "volume_per_atom_Å3": {"HSE06": 10.36, "DD-r²SCAN": 10.24, "r²SCAN": 10.4}, "bulk_modulus_GPa": {"HSE06": 257, "DD-r²SCAN": 269, "r²SCAN": 254}, "elastic_constants_in_HSE06_GPa": {"C11": 439, "C12": 199, "C13": 116, "C33": 571, "C44": 109, "C66": 120}, "band_gap_eV": {"HSE06": 5.78, "DD-r²SCAN": 7.01, "r²SCAN": 4.99}, "gap_under_pressure_meV_per_GPa": {"HSE06": 13.8, "DD-r²SCAN": 14.1, "r²SCAN": 14.4}, "dipole_to_add_per_unit_charge_for_the_conduction_band_in_HSE06_eV": [-4.3, -4.3, 21.1, 0.0, 0.0, 0.0]}, "states": [{"charge": 0, "net_spin_μB": 2, "structure_in_HSE06": {"point_group_within_0.04_Å": "m", "in_words": "One Mg has 4 N at 1.91 to 2.02 Å, and lies on a site of Si, which in the perfect crystal has 4 neighbours at a mean 1.73 Å. The largest moments, in μB, are 0.62 on N and 0.61 on N.", "nearest_atoms_Å": ["Mg 0.00 0.00 0.00", "N 0.89 -0.39 1.64", "N 0.89 -0.39 -1.64", "N -1.86 -0.65 0.00", "N -0.28 2.00 0.00"]}, "Bader_charges_and_volumes_in_HSE06": "Mg +1.70 e and 4.7 Å³; the perfect host's N -2.39 e and 15.7 Å³; the perfect host's Si +3.19 e and 3.2 Å³", "elastic_dipole_eV": {"HSE06": [22.6, 11.0, 16.2, 0.0, 0.0, -2.0], "DD-r²SCAN": [23.6, 11.2, 17.3, 0.0, 0.0, -2.3], "r²SCAN": [19.7, 12.4, 14.4, 0.0, 0.0, -1.4]}, "relaxation_volume_Å3": {"HSE06": 10.4, "DD-r²SCAN": 10.3, "r²SCAN": 9.8}, "slopes_of_the_formation_energy": {"meV_per_%_of_biaxial_strain": {"(0 0 1)": {"HSE06": -270, "DD-r²SCAN": -278, "r²SCAN": -263}}, "meV_per_%_of_strain_under_uniaxial_stress": {"[1 0 0]": {"HSE06": -161, "DD-r²SCAN": -169, "r²SCAN": -128}, "[1 1 0]": {"HSE06": -12, "DD-r²SCAN": -7, "r²SCAN": -33}, "[0 1 0]": {"HSE06": -61, "DD-r²SCAN": -64, "r²SCAN": -67}}}}, {"charge": -1, "net_spin_μB": 1, "structure_in_HSE06": {"point_group_within_0.04_Å": "m", "in_words": "One Mg has 4 N at 1.92 to 2.01 Å, and lies on a site of Si, which in the perfect crystal has 4 neighbours at a mean 1.73 Å. The largest moments, in μB, are 0.63 on N.", "nearest_atoms_Å": ["Mg 0.00 0.00 0.00", "N 0.06 0.98 -1.65", "N 0.06 0.98 1.65", "N -1.48 -1.23 0.00", "N 1.56 -1.27 0.00"]}, "Bader_charges_and_volumes_in_HSE06": "Mg +1.70 e and 4.7 Å³", "elastic_dipole_eV": {"HSE06": [12.6, 19.7, 15.6, 0.0, 0.0, -1.2], "DD-r²SCAN": [12.8, 20.3, 16.4, 0.0, 0.0, -1.2], "r²SCAN": [12.6, 19.5, 15.0, 0.0, 0.0, -1.2]}, "relaxation_volume_Å3": {"HSE06": 10.0, "DD-r²SCAN": 9.8, "r²SCAN": 9.9}, "relaxation_volume_with_the_Fermi_level_at_the_conduction_band_Å3": {"HSE06": 7.8, "DD-r²SCAN": 7.6, "r²SCAN": 7.6}, "slopes_of_the_formation_energy": {"meV_per_%_of_biaxial_strain": {"(0 0 1)": {"HSE06": -259, "DD-r²SCAN": -265, "r²SCAN": -261}}, "meV_per_%_of_strain_under_uniaxial_stress": {"[1 0 0]": {"HSE06": -24, "DD-r²SCAN": -23, "r²SCAN": -26}, "[1 1 0]": {"HSE06": -85, "DD-r²SCAN": -88, "r²SCAN": -85}, "[0 1 0]": {"HSE06": -115, "DD-r²SCAN": -117, "r²SCAN": -115}}}}, {"charge": -2, "net_spin_μB": 0, "structure_in_HSE06": {"point_group_within_0.1_Å": "m", "in_words": "One Mg has 4 N at 1.94 to 1.95 Å, and lies on a site of Si, which in the perfect crystal has 4 neighbours at a mean 1.73 Å.", "nearest_atoms_Å": ["Mg 0.00 0.00 0.00", "N -0.03 1.01 -1.66", "N 1.50 -1.23 0.00", "N -0.03 1.01 1.66", "N -1.56 -1.17 0.00"]}, "Bader_charges_and_volumes_in_HSE06": "Mg +1.70 e and 4.6 Å³", "elastic_dipole_eV": {"HSE06": [11.8, 17.4, 19.8, 0.0, 0.0, -1.4], "DD-r²SCAN": [12.1, 17.9, 20.4, 0.0, 0.0, -1.4], "r²SCAN": [11.8, 17.4, 19.6, 0.0, 0.0, -1.4]}, "relaxation_volume_Å3": {"HSE06": 10.1, "DD-r²SCAN": 9.9, "r²SCAN": 10.2}, "relaxation_volume_with_the_Fermi_level_at_the_conduction_band_Å3": {"HSE06": 5.7, "DD-r²SCAN": 5.4, "r²SCAN": 5.6}, "slopes_of_the_formation_energy": {"meV_per_%_of_biaxial_strain": {"(0 0 1)": {"HSE06": -211, "DD-r²SCAN": -217, "r²SCAN": -214}}, "meV_per_%_of_strain_under_uniaxial_stress": {"[1 0 0]": {"HSE06": -21, "DD-r²SCAN": -21, "r²SCAN": -23}, "[1 1 0]": {"HSE06": -63, "DD-r²SCAN": -66, "r²SCAN": -64}, "[0 1 0]": {"HSE06": -98, "DD-r²SCAN": -101, "r²SCAN": -99}}}}], "levels": [{"transition": "(0/-1)", "above_the_valence_band_eV": {"HSE06": 0.54, "DD-r²SCAN": 1.09, "r²SCAN": 0.28}, "growth_of_its_distance_from_the_valence_band_meV_per_GPa": {"HSE06": -2, "DD-r²SCAN": -3, "r²SCAN": 1}, "growth_of_its_distance_from_the_conduction_band_meV_per_GPa": {"HSE06": 16, "DD-r²SCAN": 17, "r²SCAN": 14}}, {"transition": "(-1/-2)", "above_the_valence_band_eV": {"HSE06": 1.4, "DD-r²SCAN": 2.0, "r²SCAN": 0.9}, "growth_of_its_distance_from_the_valence_band_meV_per_GPa": {"HSE06": 1, "DD-r²SCAN": 1, "r²SCAN": 2}, "growth_of_its_distance_from_the_conduction_band_meV_per_GPa": {"HSE06": 13, "DD-r²SCAN": 13, "r²SCAN": 13}}], "agreement_of_the_methods": "Each of the defect's volumes and slopes has 3 methods. Of the 19 that aren't close to zero, they agree on every sign, and their range is a median 5% of the largest size.", "series_in_HSE06": {"hydrostatic_pressure": {"volume_change_%": [-1.5, 0.0, 1.5], "pressure_GPa": [3.96, 0.0, -3.74], "band_gap_eV": [5.837, 5.784, 5.731], "charge_0": {"change_in_formation_energy_meV": [248, 0, -250], "mean_distance_from_Mg_to_its_4_nearest_N_Å": [1.939, 1.952, 1.965]}, "charge_-1": {"change_in_formation_energy_meV": [239, 0, -241], "mean_distance_from_Mg_to_its_4_nearest_N_Å": [1.933, 1.945, 1.958]}, "charge_-2": {"change_in_formation_energy_meV": [243, 0, -245], "mean_distance_from_Mg_to_its_4_nearest_N_Å": [1.93, 1.943, 1.956]}, "(0/-1)_above_the_valence_band_eV": [0.532, 0.541, 0.55], "(-1/-2)_above_the_valence_band_eV": [1.406, 1.401, 1.397]}, "biaxial_strain_on_(0 0 1)": {"strain_%": [-2.0, -1.0, 0.0, 1.0, 2.0], "stress_GPa": [-12.24, -6.02, 0.0, 5.8, 11.34], "volume_change_per_unit_strain": 1.59, "band_gap_eV": [5.433, 5.61, 5.784, 5.918, 5.763], "rise_of_the_valence_top_beyond_its_mean_slope_meV": [2, 1, 0, 1, 4], "charge_0": {"change_in_formation_energy_meV": [497, 260, 0, -279, -576], "mean_distance_from_Mg_to_its_4_nearest_N_Å": [1.929, 1.94, 1.952, 1.965, 1.978]}, "charge_-1": {"change_in_formation_energy_meV": [472, 248, 0, -269, -559], "mean_distance_from_Mg_to_its_4_nearest_N_Å": [1.923, 1.934, 1.945, 1.958, 1.97]}, "charge_-2": {"change_in_formation_energy_meV": [389, 204, 0, -220, -458], "mean_distance_from_Mg_to_its_4_nearest_N_Å": [1.919, 1.93, 1.943, 1.956, 1.969]}, "(0/-1)_above_the_valence_band_eV": [0.516, 0.529, 0.541, 0.552, 0.558], "(-1/-2)_above_the_valence_band_eV": [1.319, 1.357, 1.401, 1.451, 1.503]}, "uniaxial_stress_along_[1 0 0]_unless_another_is_named": {"strain_%": [-1.0, 0.0, 1.0], "stress_GPa": [-3.38, 0.0, 3.43], "volume_change_per_unit_strain": 0.46, "band_gap_eV": [5.732, 5.784, 5.831], "charge_0": {"direction": ["[1 1 0]", null, "[1 0 0]"], "change_in_formation_energy_meV": [3, 0, -164], "mean_distance_from_Mg_to_its_4_nearest_N_Å": [1.951, 1.952, 1.959]}, "charge_-1": {"direction": ["[1 0 0]", null, "[0 1 0]"], "change_in_formation_energy_meV": [16, 0, -121], "mean_distance_from_Mg_to_its_4_nearest_N_Å": [1.944, 1.945, 1.951]}, "charge_-2": {"direction": ["[1 0 0]", null, "[0 1 0]"], "change_in_formation_energy_meV": [13, 0, -104], "mean_distance_from_Mg_to_its_4_nearest_N_Å": [1.941, 1.943, 1.948]}, "(0/-1)_above_the_valence_band_eV": [0.554, 0.541, 0.584], "(-1/-2)_above_the_valence_band_eV": [1.398, 1.401, 1.418]}}, "run_times": ["HSE06 relaxation and search for lower states of the perfect supercell, in the DFT code (168 atoms): 25 s on one H200.", "HSE06 relaxation and search for lower states, in the DFT code, 3 runs (168 atoms): 24 to 32 s each on one H200.", "HSE06 relaxations and searches for lower states under strain of the perfect supercell, in the DFT code, 4 runs (168 atoms): 36 to 72 s each on one H200.", "HSE06 relaxations and searches for lower states under strain of the perfect supercell, in the DFT code (168 atoms): 38 s on one H100.", "HSE06 relaxations and searches for lower states under strain, in the DFT code, 3 runs (168 atoms): 135 to 159 s each on one H200.", "DD-r²SCAN relaxation and search for lower states of the perfect supercell, in the DFT code (168 atoms): 33 s on one H100.", "DD-r²SCAN relaxation and search for lower states, in the DFT code, 3 runs (168 atoms): 38 to 41 s each on one H200.", "r²SCAN relaxation and search for lower states of the perfect supercell, in the DFT code (168 atoms): 95 s on 8 vCPUs (AMD EPYC).", "r²SCAN relaxation and search for lower states, in the DFT code, 3 runs (168 atoms): 120 to 354 s each on 8 vCPUs (AMD EPYC)."]}